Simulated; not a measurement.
{"material": "I4₁/amd ZrSiO₄(110) on P-4m2 CdZnTe₂(112) [zincblende (110)]", "family": "junctions of semiconductors and insulators", "design": {"substrate": "CdZnTe2", "film": "ZrSiO4", "fit": 1}, "method": "One abrupt interface between two stoichiometric slabs in vacuum, at 0 K, with the film strained to the substrate. Indices are on the axes of each space group's standard setting. Each crystal was relaxed beforehand in r²SCAN+rVV10 in VASP. The learned potential PET-MAD ranked its faces and endings, and with D3 chose the arrangement, and but for magnetic metals and some other magnets set the film's thinning and inner displacements and each slab's far face, which DFT holds as they are. r²SCAN+rVV10 in our DFT code (PAW, 480 eV, dipole correction) relaxed up to 6 Å on each side of the interface, and the same atoms of each slab alone, for up to three pairs of endings. The values are those of the pair with the highest work of separation less the cost of its two cuts, which is the potential's less what the bare slabs gain in DFT. Band edges are those of the unstrained bulk crystals in HSE06, plus any spin–orbit shift from r²SCAN in VASP, lined up by the atoms' potentials in each slab's middle, and followed to the interface along any field there.", "check_against_measurements": {"summary": "The valence offsets were compared with published measurements on 103 pairs, whatever face was measured, and the conduction offsets on 40, many of them derived from measured gaps. They were 0.91 and 0.93 eV off (root mean square). Half of the valence offsets were within 0.38 eV, but 19 missed by over 1 eV, and the worst by 3.9 eV. Sorted afterwards, those with a face that is said to be made neutral by a partly filled plane, or with a warning of a field, did no better than predicting no change, and those with a gap of over 6 eV were about 1.2 eV off. The work and the dipole are unchecked. About a fifth of the library was added after this comparison: most of its magnets, ordered alloys and semimetals, every crystal of over 24 atoms, and those with Pr, Nd or a noble gas.", "properties": {"valence offset": {"bar": "missed, with a mean error in a change of 0.92 eV, against a bar of 0.35 and 1.76 for predicting no change", "least_change_taken_as_resolved": "0.95 eV"}, "conduction offset": {"bar": "missed, with a mean error in a change of 0.70 eV, against a bar of 0.35 and 1.42 for predicting no change", "least_change_taken_as_resolved": "0.95 eV"}}}, "warnings": ["CdZnTe₂ is a small ordered cell, which stands for a crystal whose mixed atoms are usually disordered. Its gap and band edges may differ from a random one's by a few tenths of an eV.", "Nothing tests how far the two crystals would react in time, or whether this interface could be grown. Other faces, endings or oxygen contents can give very different values."], "substrate": {"formula": "CdZnTe2", "space_group": "P-4m2", "lattice_lengths_A": [4.431, 4.431, 6.381], "face": "(112)", "cells_in_the_ending": 1, "outer_planes_before_relaxing": "CdZnTe₂, CdZnTe₂ at 2.3 Å", "on_the_relaxed_bare_face": "each element's outermost atom lies at a depth of 0.0 Å for Te, 0.9 Å for Cd and 0.9 Å for Zn", "hse06_gap_eV": 1.53, "r2scan_rvv10_gap_without_spin_orbit_coupling_eV": 1.36, "spin_orbit_coupling_included": true, "bare_ionisation_energy_eV": 5.37, "bare_electron_affinity_eV": 3.84}, "film": {"formula": "ZrSiO4", "space_group": "I4_1/amd", "lattice_lengths_A": [6.605, 6.605, 5.99], "face": "(110)", "cells_in_the_ending": 1, "outer_planes_before_relaxing": "O₂, ZrSi at 0.9 Å, O₂ at 1.7 Å, O₂ at 2.3 Å", "on_the_relaxed_bare_face": "each element's outermost atom lies at a depth of 0.0 Å for O, 0.8 Å for Si and 1.0 Å for Zr", "note": "The lattice lengths are the unstrained crystal's, and the bare levels the strained film's.", "hse06_gap_eV": 6.49, "r2scan_rvv10_gap_without_spin_orbit_coupling_eV": 5.27, "spin_orbit_coupling_included": true, "bare_ionisation_energy_eV": 9.07, "bare_electron_affinity_eV": 2.58}, "fit": "2 cells of ZrSiO₄(110) on 1 of CdZnTe₂(112), with [001] along [1-10], in 56.0 Å² and 136 atoms; the film is strained by +4.6% and −4.3% in the plane and +0.6% along its normal", "values": {"valence_offset_eV": -3.54, "conduction_offset_eV": 1.42, "work_of_separation_J_per_m2": 0.56, "shortest_distance_across_A": 2.0, "interface_dipole_eV": 0.16, "alignment": "straddling (type I), with the lower conduction edge in CdZnTe₂ and the higher valence edge in CdZnTe₂"}, "standard_errors": {}, "definitions": {"valence_offset_eV": "The film's valence edge less the substrate's.", "conduction_offset_eV": "The film's conduction edge less the substrate's.", "work_of_separation_J_per_m2": "The energy to part the interface into two relaxed slabs, with the film still strained.", "shortest_distance_across_A": "The shortest distance between an atom of the substrate and one of the film.", "interface_dipole_eV": "How far joining raises the film's levels against the substrate's, from where a common vacuum level puts them."}, "search": ["the learned potential PET-MAD, with D3's dispersion, relaxed 32 placings, and has a work of separation of 0.63 J/m² for this one", "CdZnTe₂ ends, before relaxing and in one cell of its face, in CdZnTe₂, CdZnTe₂ at 2.3 Å", "ZrSiO₄ ends, before relaxing and in one cell of its face, in O₂, ZrSi at 0.9 Å, O₂ at 1.7 Å, O₂ at 2.3 Å", "CdZnTe₂'s indices are on its ordered cell's axes, and its (112) is the (110) face of its parent zincblende"], "other_endings": [], "bonding": "shortest distance across 2.00 Å (O–Zn, the film's atom first); contacts within 1.17 times their covalent radii and 0.7 Å of both atoms' shortest: O–Zn 1.8 per nm² at 2.00 Å, O–Cd 1.8 per nm² at 2.31 Å, Zr–Te 3.6 per nm² at 3.17–3.42 Å", "structure": {"cell_A": [[6.266, 0.0, 0.0], [0.0, 8.943, 0.0], [0.0, 0.0, 53.76]], "symbols": "Te Cd Zn Te Te Cd Zn Te Te Cd Zn Te Te Cd Zn Te Te Cd Zn Te Te Cd Zn Te Te Cd Zn Te Te Cd Zn Te Te Cd Zn Te Te Cd Zn Te O O Zr Si O O O O Zr Si O O O O Zr Si O O O O Zr Si O O O O Zr Si O O O O Zr Si O O O O Zr Si O O O O Zr Si O O O O Zr Si O O O O Zr Si O O O O Zr Si O O O O Zr Si O O O O Zr Si O O O O Zr Si O O O O Zr Si O O O O Zr Si O O", "substrate_atoms": 40, "positions_from_the_learned_potential_A": [[1.54, 8.49, 6.69], [2.68, 1.92, 7.51], [2.69, 6.33, 7.54], [1.32, 4.25, 6.86], [4.73, 6.3, 9.14], [0.09, 8.62, 9.1], [0.02, 4.15, 9.14], [4.75, 2.0, 9.33], [1.56, 4.1, 11.32], [3.13, 6.42, 11.44], [3.13, 1.95, 11.44], [1.57, 8.75, 11.53], [4.7, 1.9, 13.58], [0.0, 4.23, 13.67], [0.0, 8.7, 13.67], [4.7, 6.56, 13.76], [1.57, 8.65, 15.81], [3.13, 2.03, 15.91], [3.13, 6.5, 15.91], [1.57, 4.36, 16.0], [4.7, 6.45, 18.05], [0.0, 8.78, 18.14], [0.0, 4.31, 18.14], [4.7, 2.17, 18.23], [1.57, 4.26, 20.28], [3.13, 6.59, 20.38], [3.13, 2.11, 20.38], [1.57, 8.92, 20.47], [4.56, 2.0, 22.61], [6.16, 4.27, 22.55], [0.01, 8.93, 22.61], [4.78, 6.72, 22.65], [1.63, 8.83, 24.72], [3.23, 2.24, 25.24], [3.06, 6.6, 24.64], [1.58, 4.48, 24.75], [4.21, 6.34, 26.95], [5.85, 8.53, 26.56], [0.02, 4.74, 26.78], [5.27, 2.33, 27.13], [4.93, 2.53, 47.07], [4.49, 5.9, 47.06], [0.02, 6.45, 46.07], [3.14, 6.45, 46.27], [5.29, 1.03, 45.3], [4.12, 7.41, 45.3], [2.66, 0.63, 44.64], [0.48, 7.82, 44.65], [4.7, 8.69, 43.79], [4.71, 4.22, 43.78], [2.67, 7.87, 42.91], [0.47, 0.56, 42.91], [5.17, 7.28, 42.31], [4.24, 1.15, 42.31], [3.14, 6.45, 41.44], [0.0, 6.45, 41.43], [5.16, 5.63, 40.56], [4.24, 2.81, 40.56], [5.81, 0.57, 39.96], [3.6, 7.86, 39.96], [4.7, 4.22, 39.08], [4.7, 8.69, 39.09], [5.81, 7.86, 38.21], [3.6, 0.56, 38.21], [5.17, 2.8, 37.61], [4.24, 5.63, 37.61], [3.14, 1.98, 36.74], [3.14, 6.45, 36.74], [5.16, 1.15, 35.86], [4.24, 7.28, 35.86], [2.68, 0.57, 35.26], [0.46, 7.86, 35.26], [4.7, 8.69, 34.39], [4.7, 4.22, 34.39], [2.67, 7.86, 33.5], [0.48, 0.57, 33.5], [5.18, 7.25, 32.88], [4.23, 1.18, 32.92], [3.16, 6.43, 32.04], [0.0, 6.42, 32.0], [5.18, 5.59, 31.1], [4.22, 2.87, 31.18], [5.69, 0.67, 30.61], [3.69, 7.77, 30.54], [1.7, 8.69, 29.81], [4.73, 8.71, 29.62], [6.11, 8.18, 28.8], [3.42, 0.32, 28.78], [1.8, 7.0, 47.07], [1.36, 1.42, 47.06], [3.15, 1.98, 46.07], [0.01, 1.98, 46.27], [2.15, 5.5, 45.3], [0.98, 2.94, 45.3], [5.8, 5.1, 44.64], [3.62, 3.34, 44.65], [1.57, 4.22, 43.79], [1.57, 8.69, 43.78], [5.8, 3.4, 42.91], [3.6, 5.04, 42.91], [2.03, 2.8, 42.31], [1.11, 5.63, 42.31], [0.01, 1.98, 41.44], [3.14, 1.98, 41.43], [2.03, 1.15, 40.56], [1.11, 7.28, 40.56], [2.68, 5.04, 39.96], [0.46, 3.39, 39.96], [1.57, 8.69, 39.08], [1.57, 4.22, 39.09], [2.68, 3.39, 38.21], [0.47, 5.04, 38.21], [2.03, 7.27, 37.61], [1.11, 1.16, 37.61], [0.01, 6.45, 36.74], [0.0, 1.98, 36.74], [2.03, 5.63, 35.86], [1.11, 2.81, 35.86], [5.81, 5.04, 35.26], [3.6, 3.39, 35.26], [1.57, 4.22, 34.39], [1.57, 8.69, 34.39], [5.8, 3.39, 33.51], [3.61, 5.03, 33.5], [2.02, 2.82, 32.88], [1.11, 5.6, 32.86], [6.26, 2.01, 32.04], [3.14, 2.01, 32.05], [2.05, 1.15, 31.16], [1.13, 7.29, 31.15], [2.64, 5.12, 30.49], [0.47, 3.34, 30.49], [4.59, 4.16, 29.65], [1.57, 4.2, 29.59], [2.77, 3.45, 28.81], [0.43, 4.97, 28.7]], "relaxed_positions_A": [[1.54, 8.49, 6.69], [2.68, 1.92, 7.51], [2.69, 6.33, 7.54], [1.32, 4.25, 6.86], [4.73, 6.3, 9.14], [0.09, 8.62, 9.1], [0.02, 4.15, 9.14], [4.75, 2.0, 9.33], [1.56, 4.1, 11.32], [3.13, 6.42, 11.44], [3.13, 1.95, 11.44], [1.57, 8.75, 11.53], [4.7, 1.9, 13.58], [0.0, 4.23, 13.67], [0.0, 8.7, 13.67], [4.7, 6.56, 13.76], [1.57, 8.65, 15.81], [3.13, 2.03, 15.91], [3.13, 6.5, 15.91], [1.57, 4.36, 16.0], [4.7, 6.45, 18.05], [0.0, 8.78, 18.14], [0.0, 4.31, 18.14], [4.7, 2.17, 18.23], [1.57, 4.26, 20.28], [3.13, 6.59, 20.38], [3.13, 2.11, 20.38], [1.57, 8.92, 20.47], [4.55, 1.99, 22.64], [6.15, 4.24, 22.52], [0.02, 8.94, 22.6], [4.79, 6.71, 22.65], [1.63, 8.81, 24.75], [3.24, 2.22, 25.27], [3.06, 6.58, 24.61], [1.59, 4.45, 24.74], [4.17, 6.3, 26.98], [5.83, 8.47, 26.54], [0.02, 4.74, 26.75], [5.3, 2.31, 27.16], [4.94, 2.55, 47.05], [4.5, 5.91, 47.04], [0.02, 6.47, 46.05], [3.15, 6.47, 46.25], [5.29, 1.04, 45.28], [4.12, 7.43, 45.28], [2.67, 0.64, 44.62], [0.49, 7.83, 44.63], [4.71, 8.7, 43.77], [4.71, 4.23, 43.76], [2.68, 7.88, 42.89], [0.48, 0.58, 42.89], [5.18, 7.29, 42.29], [4.25, 1.17, 42.29], [3.15, 6.47, 41.42], [0.01, 6.47, 41.42], [5.17, 5.64, 40.54], [4.25, 2.82, 40.54], [5.82, 0.59, 39.94], [3.6, 7.88, 39.94], [4.71, 4.23, 39.07], [4.71, 8.7, 39.07], [5.82, 7.88, 38.19], [3.61, 0.58, 38.19], [5.17, 2.82, 37.6], [4.25, 5.64, 37.59], [3.15, 2.0, 36.72], [3.15, 6.47, 36.72], [5.17, 1.17, 35.84], [4.25, 7.29, 35.85], [2.68, 0.59, 35.24], [0.47, 7.88, 35.24], [4.71, 8.7, 34.37], [4.71, 4.23, 34.37], [2.68, 7.86, 33.5], [0.48, 0.6, 33.5], [5.19, 7.28, 32.89], [4.23, 1.19, 32.92], [3.16, 6.44, 32.02], [0.01, 6.44, 31.99], [5.18, 5.6, 31.1], [4.23, 2.88, 31.17], [5.69, 0.68, 30.61], [3.7, 7.79, 30.56], [1.69, 8.71, 29.79], [4.73, 8.72, 29.62], [6.11, 8.17, 28.82], [3.41, 0.34, 28.8], [1.81, 7.02, 47.05], [1.36, 1.44, 47.04], [3.16, 1.99, 46.05], [0.02, 2.0, 46.25], [2.16, 5.52, 45.28], [0.99, 2.96, 45.28], [5.8, 5.12, 44.62], [3.62, 3.36, 44.63], [1.58, 4.23, 43.77], [1.58, 8.71, 43.76], [5.81, 3.41, 42.89], [3.61, 5.05, 42.89], [2.04, 2.82, 42.29], [1.12, 5.64, 42.29], [0.01, 2.0, 41.42], [3.15, 2.0, 41.42], [2.04, 1.17, 40.54], [1.12, 7.29, 40.54], [2.68, 5.06, 39.94], [0.47, 3.41, 39.94], [1.58, 8.7, 39.07], [1.58, 4.23, 39.07], [2.68, 3.41, 38.19], [0.47, 5.05, 38.19], [2.04, 7.29, 37.6], [1.12, 1.17, 37.59], [0.01, 6.47, 36.72], [0.01, 2.0, 36.72], [2.04, 5.64, 35.84], [1.12, 2.82, 35.85], [5.82, 5.06, 35.24], [3.6, 3.41, 35.24], [1.58, 4.23, 34.37], [1.58, 8.7, 34.37], [5.81, 3.4, 33.51], [3.62, 5.06, 33.5], [2.04, 2.85, 32.89], [1.11, 5.61, 32.87], [6.27, 2.03, 32.02], [3.15, 2.02, 32.04], [2.05, 1.16, 31.18], [1.14, 7.31, 31.17], [2.64, 5.14, 30.49], [0.5, 3.35, 30.5], [4.59, 4.18, 29.63], [1.57, 4.22, 29.58], [2.79, 3.47, 28.81], [0.42, 4.97, 28.69]], "largest_force_eV_per_A": 0.068}, "run_times": ["structure search with the learned potential PET-MAD and D3 (136 atoms): 462 s on 16 vCPUs (AMD EPYC).", "r²SCAN+rVV10 potentials and edges of a bulk crystal in our DFT code, 2 runs (4 to 12 atoms): 5 s each on 16 vCPUs (AMD EPYC).", "HSE06 band edges of a bulk crystal in our DFT code, 2 runs (4 to 12 atoms): 8 to 9 s each on 16 vCPUs (AMD EPYC).", "r²SCAN+rVV10 relaxation of a slab in our DFT code, 3 runs (40 to 136 atoms): 32 to 337 s each on 16 vCPUs (AMD EPYC, Intel Xeon).", "r²SCAN+rVV10 single point of a slab in our DFT code, 3 runs (40 to 136 atoms): 39 to 280 s each on 16 vCPUs (AMD EPYC)."]}